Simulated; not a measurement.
{"material": "amorphous Si₄₇Y₄₅La₈ oxide", "family": "silicate, aluminate and oxynitride glasses", "design": {"Al": 0, "Mg": 0, "Sr": 0, "La": 8, "Y": 45, "Sc": 0, "Ta": 0, "Ti": 0, "nitrogen": 0}, "nominal_atomic_percent": {"Si": 17.18, "Y": 16.45, "La": 2.92, "O": 63.44}, "method": "One small cell of this glass, which a learned potential quenched from the melt. r²SCAN in the DFT code relaxed the atoms without spin, in a cell whose volume the potential had set, and HSE06 was run on the result. A gap lies between a cell's highest filled and lowest empty levels at Γ, so tail and defect states count. The formation energy is from the elements' crystals and O₂ and N₂ molecules, with no correction. The quench is many orders of magnitude faster than any real melt's, and the glass has no hydrogen or pores, so a deposited film may be denser or lighter. This composition may crystallise or unmix when it is really melted.", "check_against_measurements": "None of these values has been checked against measurements.", "atoms_in_the_cell": {"La": 3, "O": 52, "Si": 14, "Y": 13}, "shows_crystalline_order": false, "formation_energy_ev_per_atom": -3.4, "r2scan_gap_ev": 4.262, "hse06_gap_ev": 5.324, "relaxation": {"converged": true, "steps": 9, "energy_change_ev": -0.109, "largest_force_left_ev_per_angstrom": 0.048}, "structure_from_the_learned_potential": {"cubic_cell_side_angstrom": 10.413, "positions_angstrom": {"La": [[2.918, 6.618, 4.045], [4.994, 9.756, 6.736], [0.306, 9.167, 6.471]], "O": [[1.953, 0.028, 7.114], [7.302, 8.902, 5.439], [2.972, 8.083, 6.034], [8.122, 7.669, 2.52], [4.074, 3.484, 6.779], [8.955, 7.631, 7.223], [8.517, 8.928, 0.185], [3.841, 6.01, 7.279], [5.042, 1.46, 0.096], [0.743, 7.542, 3.582], [2.683, 9.142, 3.607], [1.201, 4.924, 3.038], [5.16, 2.568, 2.859], [8.958, 0.6, 6.096], [4.989, 7.419, 3.547], [8.654, 4.757, 3.379], [6.686, 5.177, 1.464], [1.532, 2.433, 8.205], [10.16, 4.853, 8.153], [8.767, 2.584, 7.92], [6.155, 4.656, 7.471], [9.25, 4.649, 0.556], [1.516, 7.021, 8.024], [7.043, 10.073, 2.136], [6.244, 7.781, 7.534], [4.398, 4.586, 9.663], [1.729, 4.815, 5.549], [7.524, 6.272, 5.624], [7.713, 3.307, 5.279], [9.407, 1.117, 0.08], [0.955, 9.477, 1.63], [2.429, 0.544, 9.759], [10.364, 3.063, 4.495], [1.818, 4.399, 10.074], [4.049, 1.196, 7.925], [3.364, 6.626, 0.371], [8.254, 2.009, 3.158], [5.234, 0.389, 4.68], [2.933, 1.83, 1.564], [0.498, 7.015, 0.487], [3.775, 8.307, 8.601], [0.083, 9.297, 9.068], [6.09, 8.057, 0.736], [8.149, 0.034, 8.513], [0.068, 9.922, 4.148], [6.528, 1.482, 7.044], [5.065, 4.987, 4.952], [3.808, 9.733, 1.036], [2.691, 2.974, 3.9], [3.563, 4.42, 1.806], [7.598, 5.874, 9.426], [7.176, 3.261, 10.159]], "Si": [[1.113, 9.111, 3.167], [7.438, 8.62, 1.371], [8.789, 3.293, 4.039], [8.132, 1.206, 7.349], [3.599, 0.804, 0.484], [9.242, 10.122, 9.716], [4.842, 4.905, 6.554], [1.345, 3.901, 4.26], [3.187, 5.007, 0.293], [2.986, 7.439, 7.493], [7.488, 7.663, 6.478], [3.6, 2.957, 2.522], [7.635, 4.773, 0.244], [2.449, 1.096, 8.185]], "Y": [[10.03, 6.167, 2.227], [4.743, 9.423, 2.975], [5.422, 6.809, 9.524], [6.856, 1.867, 1.425], [10.211, 3.048, 9.652], [8.35, 10.285, 4.106], [1.929, 4.557, 7.721], [8.297, 4.621, 7.002], [2.024, 8.519, 0.003], [9.765, 6.828, 9.172], [6.683, 6.055, 3.509], [5.538, 2.49, 5.125], [5.389, 2.812, 8.709]]}}, "structure_relaxed_by_dft": {"cubic_cell_side_angstrom": 10.413, "positions_angstrom": {"La": [[2.904, 6.634, 4.036], [5.07, 9.721, 6.789], [0.303, 9.198, 6.476]], "O": [[2.004, 10.372, 7.172], [7.281, 8.902, 5.465], [3.077, 8.074, 6.041], [8.102, 7.716, 2.534], [4.083, 3.486, 6.768], [8.98, 7.63, 7.199], [8.512, 8.961, 0.21], [3.84, 5.977, 7.314], [5.01, 1.475, 0.122], [0.74, 7.537, 3.548], [2.655, 9.148, 3.61], [1.183, 4.915, 3.009], [5.14, 2.585, 2.892], [8.965, 0.612, 6.098], [4.986, 7.462, 3.509], [8.612, 4.743, 3.346], [6.692, 5.265, 1.404], [1.538, 2.415, 8.139], [10.194, 4.837, 8.153], [8.781, 2.594, 7.932], [6.161, 4.645, 7.441], [9.247, 4.635, 0.539], [1.54, 7.029, 7.998], [6.993, 10.092, 2.144], [6.287, 7.734, 7.547], [4.415, 4.584, 9.671], [1.692, 4.804, 5.537], [7.546, 6.267, 5.598], [7.706, 3.308, 5.29], [9.462, 1.121, 0.059], [0.928, 9.485, 1.623], [2.419, 0.6, 9.767], [10.332, 3.068, 4.479], [1.84, 4.356, 10.07], [4.068, 1.207, 7.93], [3.34, 6.607, 0.375], [8.215, 2.008, 3.167], [5.294, 0.386, 4.719], [2.927, 1.789, 1.625], [0.489, 7.002, 0.471], [3.814, 8.285, 8.613], [0.084, 9.285, 9.073], [6.098, 8.066, 0.725], [8.172, 0.037, 8.507], [0.03, 9.896, 4.142], [6.545, 1.481, 7.063], [5.047, 5.043, 4.951], [3.775, 9.718, 1.034], [2.683, 2.995, 3.911], [3.554, 4.394, 1.794], [7.617, 5.836, 9.376], [7.146, 3.258, 10.179]], "Si": [[1.086, 9.112, 3.15], [7.42, 8.655, 1.377], [8.756, 3.298, 4.03], [8.15, 1.217, 7.359], [3.572, 0.794, 0.505], [9.253, 10.122, 9.726], [4.842, 4.909, 6.544], [1.315, 3.904, 4.243], [3.189, 4.989, 0.288], [3.021, 7.433, 7.498], [7.515, 7.644, 6.466], [3.578, 2.956, 2.535], [7.647, 4.768, 0.22], [2.471, 1.093, 8.181]], "Y": [[10.008, 6.172, 2.224], [4.706, 9.473, 2.994], [5.431, 6.795, 9.558], [6.815, 1.881, 1.437], [10.264, 3.044, 9.671], [8.324, 10.286, 4.105], [1.937, 4.542, 7.7], [8.308, 4.629, 7.01], [1.987, 8.524, 0.002], [9.775, 6.804, 9.153], [6.666, 6.083, 3.498], [5.532, 2.472, 5.152], [5.387, 2.82, 8.708]]}}, "run_times": ["a learned potential's quench at 7 K/ps in LAMMPS, 4 melts to a run, 4 runs (402 atoms): 3,582 to 4,452 s each on 4 vCPUs (AMD EPYC).", "a learned potential's quench of 6 small cells in LAMMPS (82 atoms): 290 s on 4 vCPUs (AMD EPYC).", "r²SCAN relaxation, 6 runs (82 atoms): 23 to 101 s each on 16 vCPUs (AMD EPYC).", "r²SCAN single point, 6 runs (82 atoms): 8 to 12 s each on 16 vCPUs (AMD EPYC, Intel Xeon).", "HSE06 single point, 6 runs (82 atoms): 21 to 54 s each on 16 vCPUs (AMD EPYC, Intel Xeon)."]}